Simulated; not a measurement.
{"title": "Zn(CH₃)₂(g) → ZnCH₃* + CH₃*, at the two atoms of one dimer (bare As and bare As) on AlAs(001)-c(4×4)β", "sort": "dissociative adsorption", "series": [{"series": "dissociative adsorption, as the crystal changes (reaction: Zn(CH₃)₂(g) → ZnCH₃* + CH₃*; face: (001)-c(4×4)β; cover of the other sites: none; at the two atoms of one dimer (bare As and bare As))", "what_changes": "the crystal", "here": "AlAs"}, {"series": "dissociative adsorption, as the face changes (reaction: Zn(CH₃)₂(g) → ZnCH₃* + CH₃*; crystal: AlAs; cover of the other sites: none)", "what_changes": "the face", "here": "(001)-c(4×4)β, at the two atoms of one dimer (bare As and bare As)"}, {"series": "dissociative adsorption, as the reaction changes (crystal: AlAs; face: (001)-c(4×4)β; cover of the other sites: none; at the two atoms of one dimer (bare As and bare As))", "what_changes": "the reaction", "here": "Zn(CH₃)₂(g) → ZnCH₃* + CH₃*"}], "method": "The structures were to be converged with r²SCAN+rVV10 on a slab, in VASP 6.6.1, after any search for them with a learned potential.", "no_result": "The search hadn't ended after 269 DFT calculations. Nor did the potential find a product that holds together.", "run_times": ["relaxations with the learned potential PET-MAD and D3(BJ) (74 atoms): 29 s on 8 vCPUs (AMD EPYC).", "search for the step's paths with the learned potential PET-MAD and D3(BJ) (83 atoms): 3,239 s on 16 vCPUs (Intel Xeon).", "r²SCAN+rVV10 relaxation in VASP, with the learned potential PET-MAD choosing the steps, 4 runs (74 to 83 atoms): 876 to 2,274 s each on 32 vCPUs (AMD EPYC, Intel Xeon).", "r²SCAN+rVV10 single point in VASP, after a rough start in RPBE, 4 runs (74 to 83 atoms): 1,529 to 2,288 s each on 32 vCPUs (AMD EPYC).", "r²SCAN+rVV10 relaxation of a molecule in VASP, with the learned potential PET-MAD choosing the steps (9 atoms): 552 s on 8 vCPUs (AMD EPYC).", "r²SCAN+rVV10 single point of a molecule in VASP, after a rough start in RPBE (9 atoms): 181 s on 8 vCPUs (AMD EPYC).", "r²SCAN+rVV10 search for saddles and their ends in VASP, with the learned potential PET-MAD choosing the steps (83 atoms): 86,504 s on 32 vCPUs (AMD EPYC).", "search for the lowest product with the learned potential PET-MAD and D3(BJ) (83 atoms): 307 s on 16 vCPUs (AMD EPYC)."]}